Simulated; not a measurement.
{"formula": "Sr6Y2Ga4O15", "space_group": "C2", "property": "elastic stiffness", "method": {"name": "r²SCAN, from the stresses under strains of about 1% with the atoms relaxed, at 0 K", "program": "dft", "known_error": "In our tests of r²SCAN on semiconductors and insulators without moments, the bulk modulus was typically 6% from the measured one (167 crystals), and the shear modulus 4%, mostly too high (57)."}, "notes": ["The constants are the independent ones, in Voigt's notation, with x along a and y in the plane of a and b.", "The first three moduli are a polycrystal's, as Hill's means of Reuss's and Voigt's bounds, and they give the sound speeds and the Debye temperature. The hydrostatic bulk modulus is a single crystal's, in the limit of zero pressure. The minimum conductivity is Cahill's estimate of what vibrations alone would carry in the same solid fully disordered, at high temperature, and isn't the crystal's.", "An elastically stable crystal can still have unstable vibrations.", "The remaining notes are on the crystal's structure and ground state.", "The gap in r²SCAN is typically 20 to 30% too narrow, by our tests."], "values": {"bulk_modulus_GPa": 94.4, "shear_modulus_GPa": 48.6, "young_modulus_GPa": 124, "poisson_ratio": 0.28, "elastically_stable": true, "elastic_constants_GPa": {"C11": 138, "C12": 47.3, "C13": 79.2, "C22": 150, "C23": 65.0, "C33": 201, "C44": 44.5, "C55": 59.9, "C66": 43.7, "C15": -2.6, "C25": 5.0, "C35": -4.9, "C46": 4.6}, "density_g_per_cm3": 5.05, "hydrostatic_bulk_modulus_GPa": 92.0, "bulk_modulus_bounds_GPa": [92.0, 96.9], "shear_modulus_bounds_GPa": [47.7, 49.5], "universal_anisotropy_index": 0.24, "bulk_over_shear_modulus": 1.94, "young_moduli_along_x_y_z_GPa": [103, 124, 144], "linear_compressibilities_along_x_y_z_per_TPa": [4.76, 4.45, 1.66], "longitudinal_sound_speed_km_per_s": 5.62, "transverse_sound_speed_km_per_s": 3.1, "mean_sound_speed_km_per_s": 3.46, "debye_temperature_K": 418, "minimum_lattice_thermal_conductivity_W_per_m_K": 1.1}, "structure": {"cell": {"a": 17.705, "b": 5.808, "c": 7.825, "beta": 90.61}, "sites": [["Sr", "2a", 0, 0, 0], ["Sr", "2b", 0, 0.9406, 0.5], ["Sr", "4c", 0.1581, 0.5839, 0.97], ["Sr", "4c", 0.1764, 0.562, 0.503], ["Y", "4c", 0.1569, 0.0553, 0.2458], ["Ga", "4c", 0.0124, 0.51, 0.2348], ["Ga", "4c", 0.1898, 0.0695, 0.7585], ["O", "2a", 0, 0.5402, 0], ["O", "4c", 0.0404, 0.2116, 0.2696], ["O", "4c", 0.0738, 0.6372, 0.6862], ["O", "4c", 0.0919, 0.718, 0.2659], ["O", "4c", 0.1356, 0.0378, 0.9558], ["O", "4c", 0.1631, 0.0563, 0.5302], ["O", "4c", 0.2331, 0.3515, 0.2222], ["O", "4c", 0.2378, 0.3517, 0.7705]], "relaxed_in": "r²SCAN", "starting_structure": "a guess, made by putting other elements into another crystal's structure, and relaxing or resizing it with learned potentials"}, "ground_state": {"method": "r²SCAN", "program": "dft", "energy_above_hull_meV_per_atom": 0, "magnetic_order": "none"}, "run_times": {"this_property": ["r²SCAN relaxation in a fixed cell for the elastic constants, 9 runs (27 atoms, 50 k-points): from 27 s (3 steps) to 62 s (6 steps) on 16 vCPUs (AMD EPYC), summing to 7.1 min."]}}